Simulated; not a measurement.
{"series": "Thermal ALD on Mo(111) with O3", "what_changes": "the metal's precursor", "about": "These values are gathered from the members' own records, and the series may have further members that aren't given here. A pair of members is compared in the methods that have both. The methods disagree on it if two put it in opposite orders, each by more than any stated margin, and it's otherwise too close to tell if one is within that margin. Signs are counted likewise. A percentage is null where the mean size is within the margin. Agreement between methods doesn't show that they're right.", "quantities": [{"quantity": "the lowest temperature at which the film grows, limited or not, in K", "methods_and_checks": ["Our own mean-field simulations of thermal ALD on one face of the film, every 25 °C from 50 to 650 °C, with rate constants from plane-wave DFT: rev-vdW-DF2's structures and vibrations, and each functional's single points. Doses are 10 Pa of the precursor for 2 s and 100 Pa of each co-reactant for 10 s. optB88-vdW is close kin to rev-vdW-DF2, and RPBE has no dispersion, which can give a molecule a false barrier to landing. The model has only the film's own surface and buries free carbon only where a quantity says so, so it can miss the decomposition that ends a real window. It assumes that by-products never return, so that an uphill cycle can run, that a dose of Si or B limits itself, and that just one layer of a compound film can react in a cycle, and mixes freely. It also assumes that H and a co-reactant's own species don't crowd the precursor's, though in DFT's layers they do. Many windows rest on that, so a note gives rev-vdW-DF2's value with shared crowding where it differs. Each cycle has its own list of steps, whose choice can change a carbon-bearing precursor's growth hundreds of times, and decide whether there is any. A full layer can jam, since a step's products need their whole size in it, which can give a false lack of growth. Growth can be very sensitive to those sizes: making one residue 7% smaller cut one cycle's a hundredfold, and giving fragments that differ only in H their own sizes, in place of one, moved some onsets by over 200 K, in several functionals alike. Growth counts as the film's where it's near its composition, the precursor doesn't go on depositing with its residues, and no one foreign solid stays favoured, with over one atom a nm² of its foreign elements on the face, through all the doses (in unlimited growth, the precursor's) of the last cycle, or of most of the last ones where they swing. One usually is after some dose, so a real film may be impure. Growth doesn't count as self-limited where a longer dose of the precursor, or of a co-reactant with Al or Zn, was found to raise the deposit steeply, to several layers. All four functionals put every checked deposition from a halide, a carbonyl or RuO4 too far uphill, by about half of its enthalpy's mean size, so a lack of growth, or etching, may be false even where they agree. This model missed our pass mark against published processes (70% of each outcome right, and temperatures within 50 K, better than guessing their median and 75% in order). So did an earlier version, whose cases guided its changes. It ran at its own doses, on flat faces, and is fitted to no case, but wasn't built blind to any. Growth counted, self-limited or not, at any temperature that the paper tried, unless one foreign solid stayed favoured. The figures are rev-vdW-DF2's. Its new cases are too few for a pass. Of 6 processes that grew the metal, it grew it in 3, but all of those are just old cases with one more dose. In 6 that grew an oxide or a nitride, it grew no metal, but nothing else either. For 7 precursors, its temperatures of decomposition were a mean 219 K from the published ones (42% of the absolute temperature; +162 K with its sign), or 120 K (23%; +40 K) if their carbon can become graphite, against 85 K for guessing their median. Many of the published ones are only upper bounds, and one is disputed. On the old cases, which are no test of the changes, it grew the metal in 19 of the 24 that did (RPBE in 4, and rev-vdW-DF2 in 2 if every adsorbate crowds every other), and wrongly in 3 of the 11 that didn't. It was off by 78 K (16%; +58 K) in 18 lowest reported temperatures of growth, against 47 K for guessing, and by 267 K (50%; +255 K) in 8 of decomposition, or 126 K (24%; +37 K) with graphite, against 86 K. Temperatures outside 50 to 650 °C count as those ends, and without graphite 9 of the 15 precursors didn't decompose below 650 °C. Most of the processes that grew the metal burn the ligands of Ru, Rh or Ir, and none confirms the model's growth from a chloride, or of a silicide or an aluminide. The model also missed our pass mark on published processes for Co, Cu, Ni, Pt, W and four nitrides, with no silicide or aluminide among them. They were listed beforehand, but the model was then changed after runs on closely related cycles, and a few weren't calculated. In rev-vdW-DF2 it grew the metal in 13 of 15 that did (7 if every adsorbate crowds every other, and 4 in RPBE), though two of those were only a Cu precursor's own decomposition. The count stayed at 13 until more of nitrogen's steps were added, which made it 14, but that came after these results had been seen, so the gain is no test. It grew the metal in just 2 of 12 more that had been set aside as poorer tests. It grew a conducting nitride in 2 of 10 that did, and only from 450 °C. Of 28 that gave an oxide, another nitride or nothing, it wrongly grew the conductor in 11 (4 with that crowding), and nothing in 14. With O₂ or O₃ as the only co-reactant, all 12 processes of Co, Cu, Ni and W really gave oxides, but it gave the metal in 7. It was off by a mean 122 K (23% of the absolute temperature; +89 K with its sign) in 11 lowest reported temperatures of growth, most of all on the nitrides, against 79 K for guessing their median. In 11 temperatures of decomposition, many only bounds and none on Cu or Ni, it was off by 264 K (51%; +264 K), or 135 K (26%; +84 K) with graphite, against 66 K. Those figures count as 650 °C the 2 that didn't grow below that, and the 7 that didn't decompose (1 with graphite)."], "members": [{"member": "Mo((CH3)3CN)2(N(CH3)2)2", "note": "None up to 923 K in RPBE. With shared crowding, none. At 425 °C rev-vdW-DF2 favours solid MoC after Mo((CH3)3CN)2(N(CH3)2)2, by 0.26 eV an atom; and MoO2 after O3, by 1.50 eV an atom. The model keeps such atoms on top, for another dose to remove, so a real film may be less pure, or that solid. With O2 or O3 alone, all 12 checked published processes of Co, Cu, Ni and W gave oxides, which can't grow in these cycles, so the growth of metallic Mo is probably false. The precursor's carbon has no sink in the model's main runs, so any that stays shuts the face, and limits the growth by assumption. A lack of deposition by the precursor alone, or a window's upper end, is therefore no sign that it's stable. In the other limit, if its carbon can also become graphite with no barrier, which may be too easy, the precursor alone first goes on depositing at 225 °C in rev-vdW-DF2. Only bare C atoms and chains become graphite, so any other fragments can jam the face, and delay that by over 100 K. MoO3 leaves as fast as its vapour pressure in the model allows at 625 to 650 °C in rev-vdW-DF2; 350 °C in RPBE. That rate is an upper bound, and the pressure can be several powers of ten off, so any etching, onset or end of growth there is unsure. Up to 400 °C the film is etched as MoO3 in only some functionals (350 °C in RPBE), so that may be their error. At 350 °C that gas's vapour pressure is about 1e-16 Pa in rev-vdW-DF2, 1e-20 Pa in r²SCAN+rVV10, 1e-17 Pa in optB88-vdW and 1e-5 Pa in RPBE. Near or below the simulated amounts of O*, DFT's layers rebuild the face or react, so their saturation is unsure, and a real face may go on reacting.", "rev-vdW-DF2": 698.0, "r²SCAN+rVV10": 748.0, "optB88-vdW": 698.0}, {"member": "Mo(C6H6)2", "note": "None up to 923 K in RPBE. With shared crowding, none. The cycles already deposit from 523 K in rev-vdW-DF2 (solid MoO2), 573 K in r²SCAN+rVV10 (solid MoO2) and 548 K in optB88-vdW (solid MoO2), and only the favouring of that solid keeps this from counting. How much of it would form wasn't calculated. At 350 °C rev-vdW-DF2 favours solid C after Mo(C6H6)2, by 0.58 eV an atom; and MoO2 after O3, by 1.56 eV an atom. The model keeps such atoms on top, for another dose to remove, so a real film may be less pure, or that solid. With O2 or O3 alone, all 12 checked published processes of Co, Cu, Ni and W gave oxides, which can't grow in these cycles, so the growth of metallic Mo is probably false. The precursor's carbon has no sink in the model's main runs, so any that stays shuts the face, and limits the growth by assumption. A lack of deposition by the precursor alone, or a window's upper end, is therefore no sign that it's stable. In the other limit, if its carbon can also become graphite with no barrier, which may be too easy, the precursor alone first goes on depositing at 250 °C in rev-vdW-DF2. Only bare C atoms and chains become graphite, so any other fragments can jam the face, and delay that by over 100 K. MoO3 leaves as fast as its vapour pressure in the model allows at 625 to 650 °C in rev-vdW-DF2; 350 °C in RPBE. That rate is an upper bound, and the pressure can be several powers of ten off, so any etching, onset or end of growth there is unsure. Up to 400 °C the film is etched as MoO3 in only some functionals (350 °C in RPBE), so that may be their error. At 350 °C that gas's vapour pressure is about 1e-16 Pa in rev-vdW-DF2, 1e-20 Pa in r²SCAN+rVV10, 1e-17 Pa in optB88-vdW and 1e-5 Pa in RPBE. Near or below the simulated amounts of O*, DFT's layers rebuild the face or react, so their saturation is unsure, and a real face may go on reacting.", "rev-vdW-DF2": 573.0, "r²SCAN+rVV10": 623.0, "optB88-vdW": 623.0}, {"member": "Mo(CH2CHCH2)Cp(CO)2", "note": "With shared crowding, none. The cycles already deposit from 598 K in r²SCAN+rVV10 (solid MoO2) and 548 K in optB88-vdW (solid MoO2), and only the favouring of that solid keeps this from counting. How much of it would form wasn't calculated. At 350 °C rev-vdW-DF2 favours solid C after Mo(CH2CHCH2)Cp(CO)2, by 0.54 eV an atom; and MoO2 after O3, by 1.56 eV an atom. The model keeps such atoms on top, for another dose to remove, so a real film may be less pure, or that solid. With O2 or O3 alone, all 12 checked published processes of Co, Cu, Ni and W gave oxides, which can't grow in these cycles, so the growth of metallic Mo is probably false. As the precursor lands, a ligand already lets go of much of its hold on the metal, so its binding includes that, and its first barriers aren't those of the whole molecule. Whether a search finds such a form is partly chance, and can make similar precursors' binding differ by over 2 eV. The precursor's carbon has no sink in the model's main runs, so any that stays shuts the face, and limits the growth by assumption. A lack of deposition by the precursor alone, or a window's upper end, is therefore no sign that it's stable. In the other limit, if its carbon can also become graphite with no barrier, which may be too easy, the precursor alone first goes on depositing at 150 °C in rev-vdW-DF2. Only bare C atoms and chains become graphite, so any other fragments can jam the face, and delay that by over 100 K. MoO3 leaves as fast as its vapour pressure in the model allows at 625 to 650 °C in rev-vdW-DF2; 300 to 375 °C in RPBE. That rate is an upper bound, and the pressure can be several powers of ten off, so any etching, onset or end of growth there is unsure. Up to 400 °C the film is etched as MoO3 in only some functionals (375 to 400 °C in RPBE), so that may be their error. At 375 °C that gas's vapour pressure is about 1e-15 Pa in rev-vdW-DF2, 1e-18 Pa in r²SCAN+rVV10, 1e-16 Pa in optB88-vdW and 1e-4 Pa in RPBE. Near or below the simulated amounts of O*, DFT's layers rebuild the face or react, so their saturation is unsure, and a real face may go on reacting.", "rev-vdW-DF2": 573.0, "r²SCAN+rVV10": 623.0, "optB88-vdW": 623.0, "RPBE": 573.0}, {"member": "Mo(CO)6", "note": "None up to 923 K in rev-vdW-DF2, r²SCAN+rVV10, optB88-vdW and RPBE. How much of it would form wasn't calculated. With O2 or O3 alone, all 12 checked published processes of Co, Cu, Ni and W gave oxides, which can't grow in these cycles, so the growth of metallic Mo is probably false. At 175 to 200 °C in RPBE the deposit rises in step with the precursor's dose, though the precursor alone deposits almost nothing. That run has only the shared steps, and may crowd the precursor's own O, N or Si differently, so either result may be false. The precursor's carbon has no sink in the model's main runs, so any that stays shuts the face, and limits the growth by assumption. A lack of deposition by the precursor alone, or a window's upper end, is therefore no sign that it's stable. In the other limit, if its carbon can also become graphite with no barrier, which may be too easy, the precursor alone first goes on depositing at 100 °C in rev-vdW-DF2. Only bare C atoms and chains become graphite, so any other fragments can jam the face, and delay that by over 100 K. In r²SCAN+rVV10 the equations couldn't be integrated at some temperatures up to 400 °C, which count as giving no growth. MoO3 leaves as fast as its vapour pressure in the model allows at 625 to 650 °C in rev-vdW-DF2; 300 to 375 °C in RPBE. That rate is an upper bound, and the pressure can be several powers of ten off, so any etching, onset or end of growth there is unsure. Near or below the simulated amounts of O*, DFT's layers rebuild the face or react, so their saturation is unsure, and a real face may go on reacting."}, {"member": "Mo(N(CH3)2)4", "note": "None up to 923 K in RPBE. With shared crowding, none. The cycles already deposit from 573 K in rev-vdW-DF2 (solid MoO2), 623 K in r²SCAN+rVV10 (solid MoO2) and 598 K in optB88-vdW (solid MoO2), and only the favouring of that solid keeps this from counting. How much of it would form wasn't calculated. At 375 °C rev-vdW-DF2 favours solid MoC after Mo(N(CH3)2)4, by 0.30 eV an atom; and MoO2 after O3, by 1.54 eV an atom. The model keeps such atoms on top, for another dose to remove, so a real film may be less pure, or that solid. With O2 or O3 alone, all 12 checked published processes of Co, Cu, Ni and W gave oxides, which can't grow in these cycles, so the growth of metallic Mo is probably false. The precursor's carbon has no sink in the model's main runs, so any that stays shuts the face, and limits the growth by assumption. A lack of deposition by the precursor alone, or a window's upper end, is therefore no sign that it's stable. In the other limit, if its carbon can also become graphite with no barrier, which may be too easy, the precursor alone first goes on depositing at 225 °C in rev-vdW-DF2. Only bare C atoms and chains become graphite, so any other fragments can jam the face, and delay that by over 100 K. MoO3 leaves as fast as its vapour pressure in the model allows at 625 to 650 °C in rev-vdW-DF2; 350 to 375 °C in RPBE. That rate is an upper bound, and the pressure can be several powers of ten off, so any etching, onset or end of growth there is unsure. Up to 400 °C the film is etched as MoO3 in only some functionals (350 to 400 °C in RPBE), so that may be their error. At 350 °C that gas's vapour pressure is about 1e-16 Pa in rev-vdW-DF2, 1e-20 Pa in r²SCAN+rVV10, 1e-17 Pa in optB88-vdW and 1e-5 Pa in RPBE. Near or below the simulated amounts of N* and O*, DFT's layers rebuild the face or react, so their saturation is unsure, and a real face may go on reacting.", "rev-vdW-DF2": 623.0, "r²SCAN+rVV10": 673.0, "optB88-vdW": 648.0}, {"member": "Mo(PhEt)2", "note": "None up to 923 K in RPBE. With shared crowding, none. The cycles already deposit from 548 K in rev-vdW-DF2 (solid MoO2), 573 K in r²SCAN+rVV10 (solid MoO2) and 548 K in optB88-vdW (solid MoO2), and only the favouring of that solid keeps this from counting. How much of it would form wasn't calculated. At 375 °C rev-vdW-DF2 favours solid MoC after Mo(PhEt)2, by 0.31 eV an atom; and MoO2 after O3, by 1.54 eV an atom. The model keeps such atoms on top, for another dose to remove, so a real film may be less pure, or that solid. With O2 or O3 alone, all 12 checked published processes of Co, Cu, Ni and W gave oxides, which can't grow in these cycles, so the growth of metallic Mo is probably false. At 275 °C in rev-vdW-DF2; 275 °C in optB88-vdW the deposit rises in step with the precursor's dose, though the precursor alone deposits almost nothing. That run has only the shared steps, and may crowd the precursor's own O, N or Si differently, so either result may be false. As the precursor lands, a ligand already lets go of much of its hold on the metal, so its binding includes that, and its first barriers aren't those of the whole molecule. Whether a search finds such a form is partly chance, and can make similar precursors' binding differ by over 2 eV. The precursor's carbon has no sink in the model's main runs, so any that stays shuts the face, and limits the growth by assumption. A lack of deposition by the precursor alone, or a window's upper end, is therefore no sign that it's stable. In the other limit, if its carbon can also become graphite with no barrier, which may be too easy, the precursor alone first goes on depositing at 50 °C in rev-vdW-DF2. Only bare C atoms and chains become graphite, so any other fragments can jam the face, and delay that by over 100 K. MoO3 leaves as fast as its vapour pressure in the model allows at 625 to 650 °C in rev-vdW-DF2; 350 °C in RPBE. That rate is an upper bound, and the pressure can be several powers of ten off, so any etching, onset or end of growth there is unsure. Growth counts as self-limited at 375 to 525 °C in rev-vdW-DF2; 375 to 575 °C in r²SCAN+rVV10; 400 to 525 °C in optB88-vdW, though it's unlimited at a lower temperature. Only thresholds tell the two apart, so it may still rise in step with the dose. Up to 400 °C the film is etched as MoO3 in only some functionals (350 °C in RPBE), so that may be their error. At 350 °C that gas's vapour pressure is about 1e-16 Pa in rev-vdW-DF2, 1e-20 Pa in r²SCAN+rVV10, 1e-17 Pa in optB88-vdW and 1e-5 Pa in RPBE. Near or below the simulated amounts of O*, DFT's layers rebuild the face or react, so their saturation is unsure, and a real face may go on reacting.", "rev-vdW-DF2": 623.0, "r²SCAN+rVV10": 648.0, "optB88-vdW": 673.0}, {"member": "MoCp(CO)2(NO)", "note": "With shared crowding, none. The cycles already deposit from 573 K in rev-vdW-DF2 (solid MoO2), 573 K in r²SCAN+rVV10 (solid MoO2), 573 K in optB88-vdW (solid MoO2) and 623 K in RPBE (solid Mo4O11), and only the favouring of that solid keeps this from counting. How much of it would form wasn't calculated. At 375 °C rev-vdW-DF2 favours solid C after MoCp(CO)2(NO), by 0.74 eV an atom; and MoO2 after O3, by 1.54 eV an atom. The model keeps such atoms on top, for another dose to remove, so a real film may be less pure, or that solid. With O2 or O3 alone, all 12 checked published processes of Co, Cu, Ni and W gave oxides, which can't grow in these cycles, so the growth of metallic Mo is probably false. As the precursor lands, a ligand already lets go of much of its hold on the metal, so its binding includes that, and its first barriers aren't those of the whole molecule. Whether a search finds such a form is partly chance, and can make similar precursors' binding differ by over 2 eV. The precursor's carbon has no sink in the model's main runs, so any that stays shuts the face, and limits the growth by assumption. A lack of deposition by the precursor alone, or a window's upper end, is therefore no sign that it's stable. In the other limit, if its carbon can also become graphite with no barrier, which may be too easy, the precursor alone first goes on depositing at 300 °C in rev-vdW-DF2. Only bare C atoms and chains become graphite, so any other fragments can jam the face, and delay that by over 100 K. MoO3 leaves as fast as its vapour pressure in the model allows at 625 to 650 °C in rev-vdW-DF2; 350 to 375 °C in RPBE. That rate is an upper bound, and the pressure can be several powers of ten off, so any etching, onset or end of growth there is unsure. Up to 400 °C the film is etched as MoO3 in only some functionals (375 °C in RPBE), so that may be their error. At 375 °C that gas's vapour pressure is about 1e-15 Pa in rev-vdW-DF2, 1e-18 Pa in r²SCAN+rVV10, 1e-16 Pa in optB88-vdW and 1e-4 Pa in RPBE. Near or below the simulated amounts of O*, DFT's layers rebuild the face or react, so their saturation is unsure, and a real face may go on reacting.", "rev-vdW-DF2": 598.0, "r²SCAN+rVV10": 648.0, "optB88-vdW": 623.0, "RPBE": 673.0}, {"member": "MoH2Cp2", "note": "None up to 923 K in RPBE. With shared crowding, none. The cycles already deposit from 548 K in r²SCAN+rVV10 (solid MoO2) and 548 K in optB88-vdW (solid MoO2), and only the favouring of that solid keeps this from counting. How much of it would form wasn't calculated. At 350 °C rev-vdW-DF2 favours solid C after MoH2Cp2, by 0.59 eV an atom; and MoO2 after O3, by 1.56 eV an atom. The model keeps such atoms on top, for another dose to remove, so a real film may be less pure, or that solid. With O2 or O3 alone, all 12 checked published processes of Co, Cu, Ni and W gave oxides, which can't grow in these cycles, so the growth of metallic Mo is probably false. As the precursor lands, a ligand already lets go of much of its hold on the metal, so its binding includes that, and its first barriers aren't those of the whole molecule. Whether a search finds such a form is partly chance, and can make similar precursors' binding differ by over 2 eV. The precursor's carbon has no sink in the model's main runs, so any that stays shuts the face, and limits the growth by assumption. A lack of deposition by the precursor alone, or a window's upper end, is therefore no sign that it's stable. In the other limit, if its carbon can also become graphite with no barrier, which may be too easy, the precursor alone first goes on depositing at 125 °C in rev-vdW-DF2. Only bare C atoms and chains become graphite, so any other fragments can jam the face, and delay that by over 100 K. MoO3 leaves as fast as its vapour pressure in the model allows at 625 to 650 °C in rev-vdW-DF2; 350 to 375 °C in RPBE. That rate is an upper bound, and the pressure can be several powers of ten off, so any etching, onset or end of growth there is unsure. Up to 400 °C the film is etched as MoO3 in only some functionals (350 to 400 °C in RPBE), so that may be their error. At 350 °C that gas's vapour pressure is about 1e-16 Pa in rev-vdW-DF2, 1e-20 Pa in r²SCAN+rVV10, 1e-17 Pa in optB88-vdW and 1e-5 Pa in RPBE. Near or below the simulated amounts of O*, DFT's layers rebuild the face or react, so their saturation is unsure, and a real face may go on reacting.", "rev-vdW-DF2": 573.0, "r²SCAN+rVV10": 623.0, "optB88-vdW": 598.0}, {"member": "MoO2(acac)2", "note": "None up to 923 K in rev-vdW-DF2, r²SCAN+rVV10, optB88-vdW and RPBE. The cycles already deposit from 773 K in rev-vdW-DF2 (solid MoC), 823 K in r²SCAN+rVV10 (solid C), 798 K in optB88-vdW (solid C) and 748 K in RPBE (solid Mo2C), and only the favouring of that solid keeps this from counting. How much of it would form wasn't calculated. With O2 or O3 alone, all 12 checked published processes of Co, Cu, Ni and W gave oxides, which can't grow in these cycles, so the growth of metallic Mo is probably false. As the precursor lands, a ligand already lets go of much of its hold on the metal, so its binding includes that, and its first barriers aren't those of the whole molecule. Whether a search finds such a form is partly chance, and can make similar precursors' binding differ by over 2 eV. The precursor's carbon has no sink in the model's main runs, so any that stays shuts the face, and limits the growth by assumption. A lack of deposition by the precursor alone, or a window's upper end, is therefore no sign that it's stable. In the other limit, if its carbon can also become graphite with no barrier, which may be too easy, the precursor alone first goes on depositing at 475 °C in rev-vdW-DF2. Only bare C atoms and chains become graphite, so any other fragments can jam the face, and delay that by over 100 K. MoO2 or MoO3 leaves as fast as its vapour pressure in the model allows at 650 °C in rev-vdW-DF2; 350 to 375 and 625 to 650 °C in RPBE. That rate is an upper bound, and the pressure can be several powers of ten off, so any etching, onset or end of growth there is unsure. Up to 400 °C the film is etched as MoO3 in only some functionals (350 to 400 °C in RPBE), so that may be their error. At 350 °C that gas's vapour pressure is about 1e-16 Pa in rev-vdW-DF2, 1e-20 Pa in r²SCAN+rVV10, 1e-17 Pa in optB88-vdW and 1e-5 Pa in RPBE. Near or below the simulated amounts of O*, DFT's layers rebuild the face or react, so their saturation is unsure, and a real face may go on reacting."}], "agreement": {"margin": 25.0, "all methods but RPBE": {"on_each_member's_sign": {"agree": 7, "disagree": 0}, "on_each_pair's_order": {"agree": 6, "disagree": 0, "too_close_to_tell": 15}}, "all methods": {"on_each_member's_sign": {"agree": 7, "disagree": 0}, "on_each_pair's_order": {"agree": 6, "disagree": 0, "too_close_to_tell": 15}}, "r²SCAN+rVV10 against rev-vdW-DF2": {"on_each_member's_sign": {"agree": 7, "disagree": 0}, "on_each_pair's_order": {"agree": 9, "disagree": 0, "too_close_to_tell": 12}, "mean_difference": 46.4, "mean_absolute_difference_as_percent_of_the_mean_size": 7.6, "mean_absolute_difference_in_changes_between_members_as_percent_of_their_mean_size": 14.3}, "optB88-vdW against rev-vdW-DF2": {"on_each_member's_sign": {"agree": 7, "disagree": 0}, "on_each_pair's_order": {"agree": 9, "disagree": 0, "too_close_to_tell": 12}, "mean_difference": 32.1, "mean_absolute_difference_as_percent_of_the_mean_size": 5.3, "mean_absolute_difference_in_changes_between_members_as_percent_of_their_mean_size": 42.9}, "RPBE against rev-vdW-DF2": {"on_each_member's_sign": {"agree": 2, "disagree": 0}, "on_each_pair's_order": {"agree": 0, "disagree": 0, "too_close_to_tell": 1}, "mean_difference": 37.5, "mean_absolute_difference_as_percent_of_the_mean_size": 6.4, "mean_absolute_difference_in_changes_between_members_as_percent_of_their_mean_size": null}}}, {"quantity": "the lowest temperature at which the precursor by itself goes on depositing its metal, or a carbide, nitride, oxide or phosphide of it, in K", "methods_and_checks": ["Our own mean-field simulations of thermal ALD on one face of the film, every 25 °C from 50 to 650 °C, with rate constants from plane-wave DFT: rev-vdW-DF2's structures and vibrations, and each functional's single points. Doses are 10 Pa of the precursor for 2 s and 100 Pa of each co-reactant for 10 s. optB88-vdW is close kin to rev-vdW-DF2, and RPBE has no dispersion, which can give a molecule a false barrier to landing. The model has only the film's own surface and buries free carbon only where a quantity says so, so it can miss the decomposition that ends a real window. It assumes that by-products never return, so that an uphill cycle can run, that a dose of Si or B limits itself, and that just one layer of a compound film can react in a cycle, and mixes freely. It also assumes that H and a co-reactant's own species don't crowd the precursor's, though in DFT's layers they do. Many windows rest on that, so a note gives rev-vdW-DF2's value with shared crowding where it differs. Each cycle has its own list of steps, whose choice can change a carbon-bearing precursor's growth hundreds of times, and decide whether there is any. A full layer can jam, since a step's products need their whole size in it, which can give a false lack of growth. Growth can be very sensitive to those sizes: making one residue 7% smaller cut one cycle's a hundredfold, and giving fragments that differ only in H their own sizes, in place of one, moved some onsets by over 200 K, in several functionals alike. Growth counts as the film's where it's near its composition, the precursor doesn't go on depositing with its residues, and no one foreign solid stays favoured, with over one atom a nm² of its foreign elements on the face, through all the doses (in unlimited growth, the precursor's) of the last cycle, or of most of the last ones where they swing. One usually is after some dose, so a real film may be impure. Growth doesn't count as self-limited where a longer dose of the precursor, or of a co-reactant with Al or Zn, was found to raise the deposit steeply, to several layers. All four functionals put every checked deposition from a halide, a carbonyl or RuO4 too far uphill, by about half of its enthalpy's mean size, so a lack of growth, or etching, may be false even where they agree. This model missed our pass mark against published processes (70% of each outcome right, and temperatures within 50 K, better than guessing their median and 75% in order). So did an earlier version, whose cases guided its changes. It ran at its own doses, on flat faces, and is fitted to no case, but wasn't built blind to any. Growth counted, self-limited or not, at any temperature that the paper tried, unless one foreign solid stayed favoured. The figures are rev-vdW-DF2's. Its new cases are too few for a pass. Of 6 processes that grew the metal, it grew it in 3, but all of those are just old cases with one more dose. In 6 that grew an oxide or a nitride, it grew no metal, but nothing else either. For 7 precursors, its temperatures of decomposition were a mean 219 K from the published ones (42% of the absolute temperature; +162 K with its sign), or 120 K (23%; +40 K) if their carbon can become graphite, against 85 K for guessing their median. Many of the published ones are only upper bounds, and one is disputed. On the old cases, which are no test of the changes, it grew the metal in 19 of the 24 that did (RPBE in 4, and rev-vdW-DF2 in 2 if every adsorbate crowds every other), and wrongly in 3 of the 11 that didn't. It was off by 78 K (16%; +58 K) in 18 lowest reported temperatures of growth, against 47 K for guessing, and by 267 K (50%; +255 K) in 8 of decomposition, or 126 K (24%; +37 K) with graphite, against 86 K. Temperatures outside 50 to 650 °C count as those ends, and without graphite 9 of the 15 precursors didn't decompose below 650 °C. Most of the processes that grew the metal burn the ligands of Ru, Rh or Ir, and none confirms the model's growth from a chloride, or of a silicide or an aluminide. The model also missed our pass mark on published processes for Co, Cu, Ni, Pt, W and four nitrides, with no silicide or aluminide among them. They were listed beforehand, but the model was then changed after runs on closely related cycles, and a few weren't calculated. In rev-vdW-DF2 it grew the metal in 13 of 15 that did (7 if every adsorbate crowds every other, and 4 in RPBE), though two of those were only a Cu precursor's own decomposition. The count stayed at 13 until more of nitrogen's steps were added, which made it 14, but that came after these results had been seen, so the gain is no test. It grew the metal in just 2 of 12 more that had been set aside as poorer tests. It grew a conducting nitride in 2 of 10 that did, and only from 450 °C. Of 28 that gave an oxide, another nitride or nothing, it wrongly grew the conductor in 11 (4 with that crowding), and nothing in 14. With O₂ or O₃ as the only co-reactant, all 12 processes of Co, Cu, Ni and W really gave oxides, but it gave the metal in 7. It was off by a mean 122 K (23% of the absolute temperature; +89 K with its sign) in 11 lowest reported temperatures of growth, most of all on the nitrides, against 79 K for guessing their median. In 11 temperatures of decomposition, many only bounds and none on Cu or Ni, it was off by 264 K (51%; +264 K), or 135 K (26%; +84 K) with graphite, against 66 K. Those figures count as 650 °C the 2 that didn't grow below that, and the 7 that didn't decompose (1 with graphite)."], "members": [{"member": "Mo((CH3)3CN)2(N(CH3)2)2", "note": "No temperature can be given in rev-vdW-DF2, r²SCAN+rVV10, optB88-vdW and RPBE. With shared crowding, 498 K. The precursor's carbon has no sink in the model's main runs, so any that stays shuts the face, and limits the growth by assumption. A lack of deposition by the precursor alone, or a window's upper end, is therefore no sign that it's stable. In the other limit, if its carbon can also become graphite with no barrier, which may be too easy, the precursor alone first goes on depositing at 225 °C in rev-vdW-DF2. Only bare C atoms and chains become graphite, so any other fragments can jam the face, and delay that by over 100 K."}, {"member": "Mo(C6H6)2", "note": "No temperature can be given in rev-vdW-DF2, r²SCAN+rVV10, optB88-vdW and RPBE. The precursor's carbon has no sink in the model's main runs, so any that stays shuts the face, and limits the growth by assumption. A lack of deposition by the precursor alone, or a window's upper end, is therefore no sign that it's stable. In the other limit, if its carbon can also become graphite with no barrier, which may be too easy, the precursor alone first goes on depositing at 250 °C in rev-vdW-DF2. Only bare C atoms and chains become graphite, so any other fragments can jam the face, and delay that by over 100 K."}, {"member": "Mo(CH2CHCH2)Cp(CO)2", "note": "No temperature can be given in rev-vdW-DF2, r²SCAN+rVV10, optB88-vdW and RPBE. As the precursor lands, a ligand already lets go of much of its hold on the metal, so its binding includes that, and its first barriers aren't those of the whole molecule. Whether a search finds such a form is partly chance, and can make similar precursors' binding differ by over 2 eV. The precursor's carbon has no sink in the model's main runs, so any that stays shuts the face, and limits the growth by assumption. A lack of deposition by the precursor alone, or a window's upper end, is therefore no sign that it's stable. In the other limit, if its carbon can also become graphite with no barrier, which may be too easy, the precursor alone first goes on depositing at 150 °C in rev-vdW-DF2. Only bare C atoms and chains become graphite, so any other fragments can jam the face, and delay that by over 100 K. Near or below the simulated amounts of O*, DFT's layers rebuild the face or react, so their saturation is unsure, and a real face may go on reacting."}, {"member": "Mo(CO)6", "note": "At 175 to 200 °C in RPBE the deposit rises in step with the precursor's dose, though the precursor alone deposits almost nothing. That run has only the shared steps, and may crowd the precursor's own O, N or Si differently, so either result may be false. The precursor's carbon has no sink in the model's main runs, so any that stays shuts the face, and limits the growth by assumption. A lack of deposition by the precursor alone, or a window's upper end, is therefore no sign that it's stable. In the other limit, if its carbon can also become graphite with no barrier, which may be too easy, the precursor alone first goes on depositing at 100 °C in rev-vdW-DF2. Only bare C atoms and chains become graphite, so any other fragments can jam the face, and delay that by over 100 K. In r²SCAN+rVV10 the equations couldn't be integrated at some temperatures up to 400 °C, which count as giving no growth. Near or below the simulated amounts of O*, DFT's layers rebuild the face or react, so their saturation is unsure, and a real face may go on reacting.", "rev-vdW-DF2": 373.0, "r²SCAN+rVV10": 373.0, "optB88-vdW": 373.0, "RPBE": 498.0}, {"member": "Mo(N(CH3)2)4", "note": "No temperature can be given in rev-vdW-DF2, r²SCAN+rVV10, optB88-vdW and RPBE. With shared crowding, 448 K. The precursor's carbon has no sink in the model's main runs, so any that stays shuts the face, and limits the growth by assumption. A lack of deposition by the precursor alone, or a window's upper end, is therefore no sign that it's stable. In the other limit, if its carbon can also become graphite with no barrier, which may be too easy, the precursor alone first goes on depositing at 225 °C in rev-vdW-DF2. Only bare C atoms and chains become graphite, so any other fragments can jam the face, and delay that by over 100 K. Near or below the simulated amounts of N*, DFT's layers rebuild the face or react, so their saturation is unsure, and a real face may go on reacting."}, {"member": "Mo(PhEt)2", "note": "No temperature can be given in RPBE. Perhaps lower in rev-vdW-DF2 and r²SCAN+rVV10. At 275 °C in rev-vdW-DF2; 275 °C in optB88-vdW the deposit rises in step with the precursor's dose, though the precursor alone deposits almost nothing. That run has only the shared steps, and may crowd the precursor's own O, N or Si differently, so either result may be false. As the precursor lands, a ligand already lets go of much of its hold on the metal, so its binding includes that, and its first barriers aren't those of the whole molecule. Whether a search finds such a form is partly chance, and can make similar precursors' binding differ by over 2 eV. The precursor's carbon has no sink in the model's main runs, so any that stays shuts the face, and limits the growth by assumption. A lack of deposition by the precursor alone, or a window's upper end, is therefore no sign that it's stable. In the other limit, if its carbon can also become graphite with no barrier, which may be too easy, the precursor alone first goes on depositing at 50 °C in rev-vdW-DF2. Only bare C atoms and chains become graphite, so any other fragments can jam the face, and delay that by over 100 K."}, {"member": "MoCp(CO)2(NO)", "note": "No temperature can be given in rev-vdW-DF2, r²SCAN+rVV10, optB88-vdW and RPBE. As the precursor lands, a ligand already lets go of much of its hold on the metal, so its binding includes that, and its first barriers aren't those of the whole molecule. Whether a search finds such a form is partly chance, and can make similar precursors' binding differ by over 2 eV. The precursor's carbon has no sink in the model's main runs, so any that stays shuts the face, and limits the growth by assumption. A lack of deposition by the precursor alone, or a window's upper end, is therefore no sign that it's stable. In the other limit, if its carbon can also become graphite with no barrier, which may be too easy, the precursor alone first goes on depositing at 300 °C in rev-vdW-DF2. Only bare C atoms and chains become graphite, so any other fragments can jam the face, and delay that by over 100 K. Near or below the simulated amounts of O*, DFT's layers rebuild the face or react, so their saturation is unsure, and a real face may go on reacting."}, {"member": "MoH2Cp2", "note": "No temperature can be given in rev-vdW-DF2, r²SCAN+rVV10, optB88-vdW and RPBE. As the precursor lands, a ligand already lets go of much of its hold on the metal, so its binding includes that, and its first barriers aren't those of the whole molecule. Whether a search finds such a form is partly chance, and can make similar precursors' binding differ by over 2 eV. The precursor's carbon has no sink in the model's main runs, so any that stays shuts the face, and limits the growth by assumption. A lack of deposition by the precursor alone, or a window's upper end, is therefore no sign that it's stable. In the other limit, if its carbon can also become graphite with no barrier, which may be too easy, the precursor alone first goes on depositing at 125 °C in rev-vdW-DF2. Only bare C atoms and chains become graphite, so any other fragments can jam the face, and delay that by over 100 K."}, {"member": "MoO2(acac)2", "note": "No temperature can be given in rev-vdW-DF2, r²SCAN+rVV10, optB88-vdW and RPBE. As the precursor lands, a ligand already lets go of much of its hold on the metal, so its binding includes that, and its first barriers aren't those of the whole molecule. Whether a search finds such a form is partly chance, and can make similar precursors' binding differ by over 2 eV. The precursor's carbon has no sink in the model's main runs, so any that stays shuts the face, and limits the growth by assumption. A lack of deposition by the precursor alone, or a window's upper end, is therefore no sign that it's stable. In the other limit, if its carbon can also become graphite with no barrier, which may be too easy, the precursor alone first goes on depositing at 475 °C in rev-vdW-DF2. Only bare C atoms and chains become graphite, so any other fragments can jam the face, and delay that by over 100 K. Near or below the simulated amounts of O*, DFT's layers rebuild the face or react, so their saturation is unsure, and a real face may go on reacting."}]}, {"quantity": "the lowest temperature at which one dose of the precursor by itself leaves a C atom a nm² in broken ligands, in K", "methods_and_checks": ["Our own mean-field simulations of thermal ALD on one face of the film, every 25 °C from 50 to 650 °C, with rate constants from plane-wave DFT: rev-vdW-DF2's structures and vibrations, and each functional's single points. Doses are 10 Pa of the precursor for 2 s and 100 Pa of each co-reactant for 10 s. optB88-vdW is close kin to rev-vdW-DF2, and RPBE has no dispersion, which can give a molecule a false barrier to landing. The model has only the film's own surface and buries free carbon only where a quantity says so, so it can miss the decomposition that ends a real window. It assumes that by-products never return, so that an uphill cycle can run, that a dose of Si or B limits itself, and that just one layer of a compound film can react in a cycle, and mixes freely. It also assumes that H and a co-reactant's own species don't crowd the precursor's, though in DFT's layers they do. Many windows rest on that, so a note gives rev-vdW-DF2's value with shared crowding where it differs. Each cycle has its own list of steps, whose choice can change a carbon-bearing precursor's growth hundreds of times, and decide whether there is any. A full layer can jam, since a step's products need their whole size in it, which can give a false lack of growth. Growth can be very sensitive to those sizes: making one residue 7% smaller cut one cycle's a hundredfold, and giving fragments that differ only in H their own sizes, in place of one, moved some onsets by over 200 K, in several functionals alike. Growth counts as the film's where it's near its composition, the precursor doesn't go on depositing with its residues, and no one foreign solid stays favoured, with over one atom a nm² of its foreign elements on the face, through all the doses (in unlimited growth, the precursor's) of the last cycle, or of most of the last ones where they swing. One usually is after some dose, so a real film may be impure. Growth doesn't count as self-limited where a longer dose of the precursor, or of a co-reactant with Al or Zn, was found to raise the deposit steeply, to several layers. All four functionals put every checked deposition from a halide, a carbonyl or RuO4 too far uphill, by about half of its enthalpy's mean size, so a lack of growth, or etching, may be false even where they agree. This model missed our pass mark against published processes (70% of each outcome right, and temperatures within 50 K, better than guessing their median and 75% in order). So did an earlier version, whose cases guided its changes. It ran at its own doses, on flat faces, and is fitted to no case, but wasn't built blind to any. Growth counted, self-limited or not, at any temperature that the paper tried, unless one foreign solid stayed favoured. The figures are rev-vdW-DF2's. Its new cases are too few for a pass. Of 6 processes that grew the metal, it grew it in 3, but all of those are just old cases with one more dose. In 6 that grew an oxide or a nitride, it grew no metal, but nothing else either. For 7 precursors, its temperatures of decomposition were a mean 219 K from the published ones (42% of the absolute temperature; +162 K with its sign), or 120 K (23%; +40 K) if their carbon can become graphite, against 85 K for guessing their median. Many of the published ones are only upper bounds, and one is disputed. On the old cases, which are no test of the changes, it grew the metal in 19 of the 24 that did (RPBE in 4, and rev-vdW-DF2 in 2 if every adsorbate crowds every other), and wrongly in 3 of the 11 that didn't. It was off by 78 K (16%; +58 K) in 18 lowest reported temperatures of growth, against 47 K for guessing, and by 267 K (50%; +255 K) in 8 of decomposition, or 126 K (24%; +37 K) with graphite, against 86 K. Temperatures outside 50 to 650 °C count as those ends, and without graphite 9 of the 15 precursors didn't decompose below 650 °C. Most of the processes that grew the metal burn the ligands of Ru, Rh or Ir, and none confirms the model's growth from a chloride, or of a silicide or an aluminide. The model also missed our pass mark on published processes for Co, Cu, Ni, Pt, W and four nitrides, with no silicide or aluminide among them. They were listed beforehand, but the model was then changed after runs on closely related cycles, and a few weren't calculated. In rev-vdW-DF2 it grew the metal in 13 of 15 that did (7 if every adsorbate crowds every other, and 4 in RPBE), though two of those were only a Cu precursor's own decomposition. The count stayed at 13 until more of nitrogen's steps were added, which made it 14, but that came after these results had been seen, so the gain is no test. It grew the metal in just 2 of 12 more that had been set aside as poorer tests. It grew a conducting nitride in 2 of 10 that did, and only from 450 °C. Of 28 that gave an oxide, another nitride or nothing, it wrongly grew the conductor in 11 (4 with that crowding), and nothing in 14. With O₂ or O₃ as the only co-reactant, all 12 processes of Co, Cu, Ni and W really gave oxides, but it gave the metal in 7. It was off by a mean 122 K (23% of the absolute temperature; +89 K with its sign) in 11 lowest reported temperatures of growth, most of all on the nitrides, against 79 K for guessing their median. In 11 temperatures of decomposition, many only bounds and none on Cu or Ni, it was off by 264 K (51%; +264 K), or 135 K (26%; +84 K) with graphite, against 66 K. Those figures count as 650 °C the 2 that didn't grow below that, and the 7 that didn't decompose (1 with graphite)."], "members": [{"member": "Mo((CH3)3CN)2(N(CH3)2)2", "note": "None up to 923 K in RPBE. Perhaps lower in rev-vdW-DF2, r²SCAN+rVV10 and optB88-vdW. The precursor's carbon has no sink in the model's main runs, so any that stays shuts the face, and limits the growth by assumption. A lack of deposition by the precursor alone, or a window's upper end, is therefore no sign that it's stable. In the other limit, if its carbon can also become graphite with no barrier, which may be too easy, the precursor alone first goes on depositing at 225 °C in rev-vdW-DF2. Only bare C atoms and chains become graphite, so any other fragments can jam the face, and delay that by over 100 K."}, {"member": "Mo(C6H6)2", "note": "None up to 923 K in RPBE. Perhaps lower in rev-vdW-DF2, r²SCAN+rVV10 and optB88-vdW. The precursor's carbon has no sink in the model's main runs, so any that stays shuts the face, and limits the growth by assumption. A lack of deposition by the precursor alone, or a window's upper end, is therefore no sign that it's stable. In the other limit, if its carbon can also become graphite with no barrier, which may be too easy, the precursor alone first goes on depositing at 250 °C in rev-vdW-DF2. Only bare C atoms and chains become graphite, so any other fragments can jam the face, and delay that by over 100 K."}, {"member": "Mo(CH2CHCH2)Cp(CO)2", "note": "Perhaps lower in rev-vdW-DF2, r²SCAN+rVV10, optB88-vdW and RPBE. As the precursor lands, a ligand already lets go of much of its hold on the metal, so its binding includes that, and its first barriers aren't those of the whole molecule. Whether a search finds such a form is partly chance, and can make similar precursors' binding differ by over 2 eV. The precursor's carbon has no sink in the model's main runs, so any that stays shuts the face, and limits the growth by assumption. A lack of deposition by the precursor alone, or a window's upper end, is therefore no sign that it's stable. In the other limit, if its carbon can also become graphite with no barrier, which may be too easy, the precursor alone first goes on depositing at 150 °C in rev-vdW-DF2. Only bare C atoms and chains become graphite, so any other fragments can jam the face, and delay that by over 100 K. Near or below the simulated amounts of O*, DFT's layers rebuild the face or react, so their saturation is unsure, and a real face may go on reacting."}, {"member": "Mo(CO)6", "note": "At 175 to 200 °C in RPBE the deposit rises in step with the precursor's dose, though the precursor alone deposits almost nothing. That run has only the shared steps, and may crowd the precursor's own O, N or Si differently, so either result may be false. The precursor's carbon has no sink in the model's main runs, so any that stays shuts the face, and limits the growth by assumption. A lack of deposition by the precursor alone, or a window's upper end, is therefore no sign that it's stable. In the other limit, if its carbon can also become graphite with no barrier, which may be too easy, the precursor alone first goes on depositing at 100 °C in rev-vdW-DF2. Only bare C atoms and chains become graphite, so any other fragments can jam the face, and delay that by over 100 K. In r²SCAN+rVV10 the equations couldn't be integrated at some temperatures up to 400 °C, which count as giving no growth. Near or below the simulated amounts of O*, DFT's layers rebuild the face or react, so their saturation is unsure, and a real face may go on reacting.", "rev-vdW-DF2": 373.0, "r²SCAN+rVV10": 373.0, "optB88-vdW": 373.0}, {"member": "Mo(N(CH3)2)4", "note": "Perhaps lower in rev-vdW-DF2, r²SCAN+rVV10, optB88-vdW and RPBE. The precursor's carbon has no sink in the model's main runs, so any that stays shuts the face, and limits the growth by assumption. A lack of deposition by the precursor alone, or a window's upper end, is therefore no sign that it's stable. In the other limit, if its carbon can also become graphite with no barrier, which may be too easy, the precursor alone first goes on depositing at 225 °C in rev-vdW-DF2. Only bare C atoms and chains become graphite, so any other fragments can jam the face, and delay that by over 100 K. Near or below the simulated amounts of N*, DFT's layers rebuild the face or react, so their saturation is unsure, and a real face may go on reacting."}, {"member": "Mo(PhEt)2", "note": "None up to 923 K in RPBE. Perhaps lower in rev-vdW-DF2, r²SCAN+rVV10 and optB88-vdW. At 275 °C in rev-vdW-DF2; 275 °C in optB88-vdW the deposit rises in step with the precursor's dose, though the precursor alone deposits almost nothing. That run has only the shared steps, and may crowd the precursor's own O, N or Si differently, so either result may be false. As the precursor lands, a ligand already lets go of much of its hold on the metal, so its binding includes that, and its first barriers aren't those of the whole molecule. Whether a search finds such a form is partly chance, and can make similar precursors' binding differ by over 2 eV. The precursor's carbon has no sink in the model's main runs, so any that stays shuts the face, and limits the growth by assumption. A lack of deposition by the precursor alone, or a window's upper end, is therefore no sign that it's stable. In the other limit, if its carbon can also become graphite with no barrier, which may be too easy, the precursor alone first goes on depositing at 50 °C in rev-vdW-DF2. Only bare C atoms and chains become graphite, so any other fragments can jam the face, and delay that by over 100 K."}, {"member": "MoCp(CO)2(NO)", "note": "As the precursor lands, a ligand already lets go of much of its hold on the metal, so its binding includes that, and its first barriers aren't those of the whole molecule. Whether a search finds such a form is partly chance, and can make similar precursors' binding differ by over 2 eV. The precursor's carbon has no sink in the model's main runs, so any that stays shuts the face, and limits the growth by assumption. A lack of deposition by the precursor alone, or a window's upper end, is therefore no sign that it's stable. In the other limit, if its carbon can also become graphite with no barrier, which may be too easy, the precursor alone first goes on depositing at 300 °C in rev-vdW-DF2. Only bare C atoms and chains become graphite, so any other fragments can jam the face, and delay that by over 100 K. Near or below the simulated amounts of O*, DFT's layers rebuild the face or react, so their saturation is unsure, and a real face may go on reacting.", "rev-vdW-DF2": 373.0, "RPBE": 423.0}, {"member": "MoH2Cp2", "note": "Perhaps lower in rev-vdW-DF2, r²SCAN+rVV10, optB88-vdW and RPBE. With shared crowding, 373 K. As the precursor lands, a ligand already lets go of much of its hold on the metal, so its binding includes that, and its first barriers aren't those of the whole molecule. Whether a search finds such a form is partly chance, and can make similar precursors' binding differ by over 2 eV. The precursor's carbon has no sink in the model's main runs, so any that stays shuts the face, and limits the growth by assumption. A lack of deposition by the precursor alone, or a window's upper end, is therefore no sign that it's stable. In the other limit, if its carbon can also become graphite with no barrier, which may be too easy, the precursor alone first goes on depositing at 125 °C in rev-vdW-DF2. Only bare C atoms and chains become graphite, so any other fragments can jam the face, and delay that by over 100 K."}, {"member": "MoO2(acac)2", "note": "Perhaps lower in rev-vdW-DF2, r²SCAN+rVV10, optB88-vdW and RPBE. As the precursor lands, a ligand already lets go of much of its hold on the metal, so its binding includes that, and its first barriers aren't those of the whole molecule. Whether a search finds such a form is partly chance, and can make similar precursors' binding differ by over 2 eV. The precursor's carbon has no sink in the model's main runs, so any that stays shuts the face, and limits the growth by assumption. A lack of deposition by the precursor alone, or a window's upper end, is therefore no sign that it's stable. In the other limit, if its carbon can also become graphite with no barrier, which may be too easy, the precursor alone first goes on depositing at 475 °C in rev-vdW-DF2. Only bare C atoms and chains become graphite, so any other fragments can jam the face, and delay that by over 100 K. Near or below the simulated amounts of O*, DFT's layers rebuild the face or react, so their saturation is unsure, and a real face may go on reacting."}]}, {"quantity": "the lowest temperature at which the precursor by itself goes on depositing if its carbon can also become graphite with no barrier, in K", "methods_and_checks": ["Our own mean-field simulations of thermal ALD on one face of the film, every 25 °C from 50 to 650 °C, with rate constants from plane-wave DFT: rev-vdW-DF2's structures and vibrations, and each functional's single points. Doses are 10 Pa of the precursor for 2 s and 100 Pa of each co-reactant for 10 s. optB88-vdW is close kin to rev-vdW-DF2, and RPBE has no dispersion, which can give a molecule a false barrier to landing. The model has only the film's own surface and buries free carbon only where a quantity says so, so it can miss the decomposition that ends a real window. It assumes that by-products never return, so that an uphill cycle can run, that a dose of Si or B limits itself, and that just one layer of a compound film can react in a cycle, and mixes freely. It also assumes that H and a co-reactant's own species don't crowd the precursor's, though in DFT's layers they do. Many windows rest on that, so a note gives rev-vdW-DF2's value with shared crowding where it differs. Each cycle has its own list of steps, whose choice can change a carbon-bearing precursor's growth hundreds of times, and decide whether there is any. A full layer can jam, since a step's products need their whole size in it, which can give a false lack of growth. Growth can be very sensitive to those sizes: making one residue 7% smaller cut one cycle's a hundredfold, and giving fragments that differ only in H their own sizes, in place of one, moved some onsets by over 200 K, in several functionals alike. Growth counts as the film's where it's near its composition, the precursor doesn't go on depositing with its residues, and no one foreign solid stays favoured, with over one atom a nm² of its foreign elements on the face, through all the doses (in unlimited growth, the precursor's) of the last cycle, or of most of the last ones where they swing. One usually is after some dose, so a real film may be impure. Growth doesn't count as self-limited where a longer dose of the precursor, or of a co-reactant with Al or Zn, was found to raise the deposit steeply, to several layers. All four functionals put every checked deposition from a halide, a carbonyl or RuO4 too far uphill, by about half of its enthalpy's mean size, so a lack of growth, or etching, may be false even where they agree. This model missed our pass mark against published processes (70% of each outcome right, and temperatures within 50 K, better than guessing their median and 75% in order). So did an earlier version, whose cases guided its changes. It ran at its own doses, on flat faces, and is fitted to no case, but wasn't built blind to any. Growth counted, self-limited or not, at any temperature that the paper tried, unless one foreign solid stayed favoured. The figures are rev-vdW-DF2's. Its new cases are too few for a pass. Of 6 processes that grew the metal, it grew it in 3, but all of those are just old cases with one more dose. In 6 that grew an oxide or a nitride, it grew no metal, but nothing else either. For 7 precursors, its temperatures of decomposition were a mean 219 K from the published ones (42% of the absolute temperature; +162 K with its sign), or 120 K (23%; +40 K) if their carbon can become graphite, against 85 K for guessing their median. Many of the published ones are only upper bounds, and one is disputed. On the old cases, which are no test of the changes, it grew the metal in 19 of the 24 that did (RPBE in 4, and rev-vdW-DF2 in 2 if every adsorbate crowds every other), and wrongly in 3 of the 11 that didn't. It was off by 78 K (16%; +58 K) in 18 lowest reported temperatures of growth, against 47 K for guessing, and by 267 K (50%; +255 K) in 8 of decomposition, or 126 K (24%; +37 K) with graphite, against 86 K. Temperatures outside 50 to 650 °C count as those ends, and without graphite 9 of the 15 precursors didn't decompose below 650 °C. Most of the processes that grew the metal burn the ligands of Ru, Rh or Ir, and none confirms the model's growth from a chloride, or of a silicide or an aluminide. The model also missed our pass mark on published processes for Co, Cu, Ni, Pt, W and four nitrides, with no silicide or aluminide among them. They were listed beforehand, but the model was then changed after runs on closely related cycles, and a few weren't calculated. In rev-vdW-DF2 it grew the metal in 13 of 15 that did (7 if every adsorbate crowds every other, and 4 in RPBE), though two of those were only a Cu precursor's own decomposition. The count stayed at 13 until more of nitrogen's steps were added, which made it 14, but that came after these results had been seen, so the gain is no test. It grew the metal in just 2 of 12 more that had been set aside as poorer tests. It grew a conducting nitride in 2 of 10 that did, and only from 450 °C. Of 28 that gave an oxide, another nitride or nothing, it wrongly grew the conductor in 11 (4 with that crowding), and nothing in 14. With O₂ or O₃ as the only co-reactant, all 12 processes of Co, Cu, Ni and W really gave oxides, but it gave the metal in 7. It was off by a mean 122 K (23% of the absolute temperature; +89 K with its sign) in 11 lowest reported temperatures of growth, most of all on the nitrides, against 79 K for guessing their median. In 11 temperatures of decomposition, many only bounds and none on Cu or Ni, it was off by 264 K (51%; +264 K), or 135 K (26%; +84 K) with graphite, against 66 K. Those figures count as 650 °C the 2 that didn't grow below that, and the 7 that didn't decompose (1 with graphite)."], "members": [{"member": "Mo((CH3)3CN)2(N(CH3)2)2", "note": "No temperature can be given in RPBE. The precursor's carbon has no sink in the model's main runs, so any that stays shuts the face, and limits the growth by assumption. A lack of deposition by the precursor alone, or a window's upper end, is therefore no sign that it's stable. In the other limit, if its carbon can also become graphite with no barrier, which may be too easy, the precursor alone first goes on depositing at 225 °C in rev-vdW-DF2. Only bare C atoms and chains become graphite, so any other fragments can jam the face, and delay that by over 100 K.", "rev-vdW-DF2": 498.0, "r²SCAN+rVV10": 523.0, "optB88-vdW": 523.0}, {"member": "Mo(C6H6)2", "note": "No temperature can be given in RPBE. The precursor's carbon has no sink in the model's main runs, so any that stays shuts the face, and limits the growth by assumption. A lack of deposition by the precursor alone, or a window's upper end, is therefore no sign that it's stable. In the other limit, if its carbon can also become graphite with no barrier, which may be too easy, the precursor alone first goes on depositing at 250 °C in rev-vdW-DF2. Only bare C atoms and chains become graphite, so any other fragments can jam the face, and delay that by over 100 K.", "rev-vdW-DF2": 523.0, "r²SCAN+rVV10": 573.0, "optB88-vdW": 498.0}, {"member": "Mo(CH2CHCH2)Cp(CO)2", "note": "No temperature can be given in RPBE. With shared crowding, 448 K. As the precursor lands, a ligand already lets go of much of its hold on the metal, so its binding includes that, and its first barriers aren't those of the whole molecule. Whether a search finds such a form is partly chance, and can make similar precursors' binding differ by over 2 eV. The precursor's carbon has no sink in the model's main runs, so any that stays shuts the face, and limits the growth by assumption. A lack of deposition by the precursor alone, or a window's upper end, is therefore no sign that it's stable. In the other limit, if its carbon can also become graphite with no barrier, which may be too easy, the precursor alone first goes on depositing at 150 °C in rev-vdW-DF2. Only bare C atoms and chains become graphite, so any other fragments can jam the face, and delay that by over 100 K. Near or below the simulated amounts of O*, DFT's layers rebuild the face or react, so their saturation is unsure, and a real face may go on reacting.", "rev-vdW-DF2": 423.0, "r²SCAN+rVV10": 423.0, "optB88-vdW": 423.0}, {"member": "Mo(CO)6", "note": "At 175 to 200 °C in RPBE the deposit rises in step with the precursor's dose, though the precursor alone deposits almost nothing. That run has only the shared steps, and may crowd the precursor's own O, N or Si differently, so either result may be false. The precursor's carbon has no sink in the model's main runs, so any that stays shuts the face, and limits the growth by assumption. A lack of deposition by the precursor alone, or a window's upper end, is therefore no sign that it's stable. In the other limit, if its carbon can also become graphite with no barrier, which may be too easy, the precursor alone first goes on depositing at 100 °C in rev-vdW-DF2. Only bare C atoms and chains become graphite, so any other fragments can jam the face, and delay that by over 100 K. In r²SCAN+rVV10 the equations couldn't be integrated at some temperatures up to 400 °C, which count as giving no growth. Near or below the simulated amounts of O*, DFT's layers rebuild the face or react, so their saturation is unsure, and a real face may go on reacting.", "rev-vdW-DF2": 373.0, "r²SCAN+rVV10": 373.0, "optB88-vdW": 373.0, "RPBE": 498.0}, {"member": "Mo(N(CH3)2)4", "note": "No temperature can be given in RPBE. Perhaps lower in optB88-vdW. The precursor's carbon has no sink in the model's main runs, so any that stays shuts the face, and limits the growth by assumption. A lack of deposition by the precursor alone, or a window's upper end, is therefore no sign that it's stable. In the other limit, if its carbon can also become graphite with no barrier, which may be too easy, the precursor alone first goes on depositing at 225 °C in rev-vdW-DF2. Only bare C atoms and chains become graphite, so any other fragments can jam the face, and delay that by over 100 K. Near or below the simulated amounts of N*, DFT's layers rebuild the face or react, so their saturation is unsure, and a real face may go on reacting.", "rev-vdW-DF2": 498.0, "r²SCAN+rVV10": 523.0}, {"member": "Mo(PhEt)2", "note": "No temperature can be given in RPBE. Perhaps lower in rev-vdW-DF2 and r²SCAN+rVV10. At 275 °C in rev-vdW-DF2; 275 °C in optB88-vdW the deposit rises in step with the precursor's dose, though the precursor alone deposits almost nothing. That run has only the shared steps, and may crowd the precursor's own O, N or Si differently, so either result may be false. As the precursor lands, a ligand already lets go of much of its hold on the metal, so its binding includes that, and its first barriers aren't those of the whole molecule. Whether a search finds such a form is partly chance, and can make similar precursors' binding differ by over 2 eV. The precursor's carbon has no sink in the model's main runs, so any that stays shuts the face, and limits the growth by assumption. A lack of deposition by the precursor alone, or a window's upper end, is therefore no sign that it's stable. In the other limit, if its carbon can also become graphite with no barrier, which may be too easy, the precursor alone first goes on depositing at 50 °C in rev-vdW-DF2. Only bare C atoms and chains become graphite, so any other fragments can jam the face, and delay that by over 100 K."}, {"member": "MoCp(CO)2(NO)", "note": "With shared crowding, 598 K. As the precursor lands, a ligand already lets go of much of its hold on the metal, so its binding includes that, and its first barriers aren't those of the whole molecule. Whether a search finds such a form is partly chance, and can make similar precursors' binding differ by over 2 eV. The precursor's carbon has no sink in the model's main runs, so any that stays shuts the face, and limits the growth by assumption. A lack of deposition by the precursor alone, or a window's upper end, is therefore no sign that it's stable. In the other limit, if its carbon can also become graphite with no barrier, which may be too easy, the precursor alone first goes on depositing at 300 °C in rev-vdW-DF2. Only bare C atoms and chains become graphite, so any other fragments can jam the face, and delay that by over 100 K. Near or below the simulated amounts of O*, DFT's layers rebuild the face or react, so their saturation is unsure, and a real face may go on reacting.", "rev-vdW-DF2": 573.0, "r²SCAN+rVV10": 598.0, "optB88-vdW": 498.0, "RPBE": 673.0}, {"member": "MoH2Cp2", "note": "As the precursor lands, a ligand already lets go of much of its hold on the metal, so its binding includes that, and its first barriers aren't those of the whole molecule. Whether a search finds such a form is partly chance, and can make similar precursors' binding differ by over 2 eV. The precursor's carbon has no sink in the model's main runs, so any that stays shuts the face, and limits the growth by assumption. A lack of deposition by the precursor alone, or a window's upper end, is therefore no sign that it's stable. In the other limit, if its carbon can also become graphite with no barrier, which may be too easy, the precursor alone first goes on depositing at 125 °C in rev-vdW-DF2. Only bare C atoms and chains become graphite, so any other fragments can jam the face, and delay that by over 100 K.", "r²SCAN+rVV10": 423.0, "optB88-vdW": 423.0, "RPBE": 448.0}, {"member": "MoO2(acac)2", "note": "As the precursor lands, a ligand already lets go of much of its hold on the metal, so its binding includes that, and its first barriers aren't those of the whole molecule. Whether a search finds such a form is partly chance, and can make similar precursors' binding differ by over 2 eV. The precursor's carbon has no sink in the model's main runs, so any that stays shuts the face, and limits the growth by assumption. A lack of deposition by the precursor alone, or a window's upper end, is therefore no sign that it's stable. In the other limit, if its carbon can also become graphite with no barrier, which may be too easy, the precursor alone first goes on depositing at 475 °C in rev-vdW-DF2. Only bare C atoms and chains become graphite, so any other fragments can jam the face, and delay that by over 100 K. Near or below the simulated amounts of O*, DFT's layers rebuild the face or react, so their saturation is unsure, and a real face may go on reacting.", "rev-vdW-DF2": 748.0, "r²SCAN+rVV10": 773.0, "optB88-vdW": 548.0, "RPBE": 623.0}]}, {"quantity": "the width of the film's window of self-limited growth up to 400 °C, in K (25 for each temperature in it)", "methods_and_checks": ["Our own mean-field simulations of thermal ALD on one face of the film, every 25 °C from 50 to 650 °C, with rate constants from plane-wave DFT: rev-vdW-DF2's structures and vibrations, and each functional's single points. Doses are 10 Pa of the precursor for 2 s and 100 Pa of each co-reactant for 10 s. optB88-vdW is close kin to rev-vdW-DF2, and RPBE has no dispersion, which can give a molecule a false barrier to landing. The model has only the film's own surface and buries free carbon only where a quantity says so, so it can miss the decomposition that ends a real window. It assumes that by-products never return, so that an uphill cycle can run, that a dose of Si or B limits itself, and that just one layer of a compound film can react in a cycle, and mixes freely. It also assumes that H and a co-reactant's own species don't crowd the precursor's, though in DFT's layers they do. Many windows rest on that, so a note gives rev-vdW-DF2's value with shared crowding where it differs. Each cycle has its own list of steps, whose choice can change a carbon-bearing precursor's growth hundreds of times, and decide whether there is any. A full layer can jam, since a step's products need their whole size in it, which can give a false lack of growth. Growth can be very sensitive to those sizes: making one residue 7% smaller cut one cycle's a hundredfold, and giving fragments that differ only in H their own sizes, in place of one, moved some onsets by over 200 K, in several functionals alike. Growth counts as the film's where it's near its composition, the precursor doesn't go on depositing with its residues, and no one foreign solid stays favoured, with over one atom a nm² of its foreign elements on the face, through all the doses (in unlimited growth, the precursor's) of the last cycle, or of most of the last ones where they swing. One usually is after some dose, so a real film may be impure. Growth doesn't count as self-limited where a longer dose of the precursor, or of a co-reactant with Al or Zn, was found to raise the deposit steeply, to several layers. All four functionals put every checked deposition from a halide, a carbonyl or RuO4 too far uphill, by about half of its enthalpy's mean size, so a lack of growth, or etching, may be false even where they agree. This model missed our pass mark against published processes (70% of each outcome right, and temperatures within 50 K, better than guessing their median and 75% in order). So did an earlier version, whose cases guided its changes. It ran at its own doses, on flat faces, and is fitted to no case, but wasn't built blind to any. Growth counted, self-limited or not, at any temperature that the paper tried, unless one foreign solid stayed favoured. The figures are rev-vdW-DF2's. Its new cases are too few for a pass. Of 6 processes that grew the metal, it grew it in 3, but all of those are just old cases with one more dose. In 6 that grew an oxide or a nitride, it grew no metal, but nothing else either. For 7 precursors, its temperatures of decomposition were a mean 219 K from the published ones (42% of the absolute temperature; +162 K with its sign), or 120 K (23%; +40 K) if their carbon can become graphite, against 85 K for guessing their median. Many of the published ones are only upper bounds, and one is disputed. On the old cases, which are no test of the changes, it grew the metal in 19 of the 24 that did (RPBE in 4, and rev-vdW-DF2 in 2 if every adsorbate crowds every other), and wrongly in 3 of the 11 that didn't. It was off by 78 K (16%; +58 K) in 18 lowest reported temperatures of growth, against 47 K for guessing, and by 267 K (50%; +255 K) in 8 of decomposition, or 126 K (24%; +37 K) with graphite, against 86 K. Temperatures outside 50 to 650 °C count as those ends, and without graphite 9 of the 15 precursors didn't decompose below 650 °C. Most of the processes that grew the metal burn the ligands of Ru, Rh or Ir, and none confirms the model's growth from a chloride, or of a silicide or an aluminide. The model also missed our pass mark on published processes for Co, Cu, Ni, Pt, W and four nitrides, with no silicide or aluminide among them. They were listed beforehand, but the model was then changed after runs on closely related cycles, and a few weren't calculated. In rev-vdW-DF2 it grew the metal in 13 of 15 that did (7 if every adsorbate crowds every other, and 4 in RPBE), though two of those were only a Cu precursor's own decomposition. The count stayed at 13 until more of nitrogen's steps were added, which made it 14, but that came after these results had been seen, so the gain is no test. It grew the metal in just 2 of 12 more that had been set aside as poorer tests. It grew a conducting nitride in 2 of 10 that did, and only from 450 °C. Of 28 that gave an oxide, another nitride or nothing, it wrongly grew the conductor in 11 (4 with that crowding), and nothing in 14. With O₂ or O₃ as the only co-reactant, all 12 processes of Co, Cu, Ni and W really gave oxides, but it gave the metal in 7. It was off by a mean 122 K (23% of the absolute temperature; +89 K with its sign) in 11 lowest reported temperatures of growth, most of all on the nitrides, against 79 K for guessing their median. In 11 temperatures of decomposition, many only bounds and none on Cu or Ni, it was off by 264 K (51%; +264 K), or 135 K (26%; +84 K) with graphite, against 66 K. Those figures count as 650 °C the 2 that didn't grow below that, and the 7 that didn't decompose (1 with graphite)."], "members": [{"member": "Mo((CH3)3CN)2(N(CH3)2)2", "note": "With O2 or O3 alone, all 12 checked published processes of Co, Cu, Ni and W gave oxides, which can't grow in these cycles, so the growth of metallic Mo is probably false. The precursor's carbon has no sink in the model's main runs, so any that stays shuts the face, and limits the growth by assumption. A lack of deposition by the precursor alone, or a window's upper end, is therefore no sign that it's stable. In the other limit, if its carbon can also become graphite with no barrier, which may be too easy, the precursor alone first goes on depositing at 225 °C in rev-vdW-DF2. Only bare C atoms and chains become graphite, so any other fragments can jam the face, and delay that by over 100 K. MoO3 leaves as fast as its vapour pressure in the model allows at 625 to 650 °C in rev-vdW-DF2; 350 °C in RPBE. That rate is an upper bound, and the pressure can be several powers of ten off, so any etching, onset or end of growth there is unsure. Up to 400 °C the film is etched as MoO3 in only some functionals (350 °C in RPBE), so that may be their error. At 350 °C that gas's vapour pressure is about 1e-16 Pa in rev-vdW-DF2, 1e-20 Pa in r²SCAN+rVV10, 1e-17 Pa in optB88-vdW and 1e-5 Pa in RPBE. Near or below the simulated amounts of O*, DFT's layers rebuild the face or react, so their saturation is unsure, and a real face may go on reacting.", "rev-vdW-DF2": 0.0, "r²SCAN+rVV10": 0.0, "optB88-vdW": 0.0, "RPBE": 0.0}, {"member": "Mo(C6H6)2", "note": "With shared crowding, 0 K. The precursor's own deposition leaves 50 K of rev-vdW-DF2's window if its carbon can also become graphite with no barrier. At 350 °C rev-vdW-DF2 favours solid C after Mo(C6H6)2, by 0.58 eV an atom; and MoO2 after O3, by 1.56 eV an atom. The model keeps such atoms on top, for another dose to remove, so a real film may be less pure, or that solid. With O2 or O3 alone, all 12 checked published processes of Co, Cu, Ni and W gave oxides, which can't grow in these cycles, so the growth of metallic Mo is probably false. The precursor's carbon has no sink in the model's main runs, so any that stays shuts the face, and limits the growth by assumption. A lack of deposition by the precursor alone, or a window's upper end, is therefore no sign that it's stable. In the other limit, if its carbon can also become graphite with no barrier, which may be too easy, the precursor alone first goes on depositing at 250 °C in rev-vdW-DF2. Only bare C atoms and chains become graphite, so any other fragments can jam the face, and delay that by over 100 K. MoO3 leaves as fast as its vapour pressure in the model allows at 625 to 650 °C in rev-vdW-DF2; 350 °C in RPBE. That rate is an upper bound, and the pressure can be several powers of ten off, so any etching, onset or end of growth there is unsure. Up to 400 °C the film is etched as MoO3 in only some functionals (350 °C in RPBE), so that may be their error. At 350 °C that gas's vapour pressure is about 1e-16 Pa in rev-vdW-DF2, 1e-20 Pa in r²SCAN+rVV10, 1e-17 Pa in optB88-vdW and 1e-5 Pa in RPBE. Near or below the simulated amounts of O*, DFT's layers rebuild the face or react, so their saturation is unsure, and a real face may go on reacting.", "rev-vdW-DF2": 125.0, "r²SCAN+rVV10": 75.0, "optB88-vdW": 75.0, "RPBE": 0.0}, {"member": "Mo(CH2CHCH2)Cp(CO)2", "note": "With shared crowding, 0 K. The precursor's own deposition leaves 0 K of rev-vdW-DF2's window if its carbon can also become graphite with no barrier. At 350 °C rev-vdW-DF2 favours solid C after Mo(CH2CHCH2)Cp(CO)2, by 0.54 eV an atom; and MoO2 after O3, by 1.56 eV an atom. The model keeps such atoms on top, for another dose to remove, so a real film may be less pure, or that solid. With O2 or O3 alone, all 12 checked published processes of Co, Cu, Ni and W gave oxides, which can't grow in these cycles, so the growth of metallic Mo is probably false. As the precursor lands, a ligand already lets go of much of its hold on the metal, so its binding includes that, and its first barriers aren't those of the whole molecule. Whether a search finds such a form is partly chance, and can make similar precursors' binding differ by over 2 eV. The precursor's carbon has no sink in the model's main runs, so any that stays shuts the face, and limits the growth by assumption. A lack of deposition by the precursor alone, or a window's upper end, is therefore no sign that it's stable. In the other limit, if its carbon can also become graphite with no barrier, which may be too easy, the precursor alone first goes on depositing at 150 °C in rev-vdW-DF2. Only bare C atoms and chains become graphite, so any other fragments can jam the face, and delay that by over 100 K. MoO3 leaves as fast as its vapour pressure in the model allows at 625 to 650 °C in rev-vdW-DF2; 300 to 375 °C in RPBE. That rate is an upper bound, and the pressure can be several powers of ten off, so any etching, onset or end of growth there is unsure. Up to 400 °C the film is etched as MoO3 in only some functionals (375 to 400 °C in RPBE), so that may be their error. At 375 °C that gas's vapour pressure is about 1e-15 Pa in rev-vdW-DF2, 1e-18 Pa in r²SCAN+rVV10, 1e-16 Pa in optB88-vdW and 1e-4 Pa in RPBE. Near or below the simulated amounts of O*, DFT's layers rebuild the face or react, so their saturation is unsure, and a real face may go on reacting.", "rev-vdW-DF2": 125.0, "r²SCAN+rVV10": 75.0, "optB88-vdW": 75.0, "RPBE": 75.0}, {"member": "Mo(CO)6", "note": "With O2 or O3 alone, all 12 checked published processes of Co, Cu, Ni and W gave oxides, which can't grow in these cycles, so the growth of metallic Mo is probably false. At 175 to 200 °C in RPBE the deposit rises in step with the precursor's dose, though the precursor alone deposits almost nothing. That run has only the shared steps, and may crowd the precursor's own O, N or Si differently, so either result may be false. The precursor's carbon has no sink in the model's main runs, so any that stays shuts the face, and limits the growth by assumption. A lack of deposition by the precursor alone, or a window's upper end, is therefore no sign that it's stable. In the other limit, if its carbon can also become graphite with no barrier, which may be too easy, the precursor alone first goes on depositing at 100 °C in rev-vdW-DF2. Only bare C atoms and chains become graphite, so any other fragments can jam the face, and delay that by over 100 K. In r²SCAN+rVV10 the equations couldn't be integrated at some temperatures up to 400 °C, which count as giving no growth. MoO3 leaves as fast as its vapour pressure in the model allows at 625 to 650 °C in rev-vdW-DF2; 300 to 375 °C in RPBE. That rate is an upper bound, and the pressure can be several powers of ten off, so any etching, onset or end of growth there is unsure. Near or below the simulated amounts of O*, DFT's layers rebuild the face or react, so their saturation is unsure, and a real face may go on reacting.", "rev-vdW-DF2": 0.0, "r²SCAN+rVV10": 0.0, "optB88-vdW": 0.0, "RPBE": 0.0}, {"member": "Mo(N(CH3)2)4", "note": "With shared crowding, 0 K. The precursor's own deposition leaves 0 K of rev-vdW-DF2's window if its carbon can also become graphite with no barrier. At 375 °C rev-vdW-DF2 favours solid MoC after Mo(N(CH3)2)4, by 0.30 eV an atom; and MoO2 after O3, by 1.54 eV an atom. The model keeps such atoms on top, for another dose to remove, so a real film may be less pure, or that solid. With O2 or O3 alone, all 12 checked published processes of Co, Cu, Ni and W gave oxides, which can't grow in these cycles, so the growth of metallic Mo is probably false. The precursor's carbon has no sink in the model's main runs, so any that stays shuts the face, and limits the growth by assumption. A lack of deposition by the precursor alone, or a window's upper end, is therefore no sign that it's stable. In the other limit, if its carbon can also become graphite with no barrier, which may be too easy, the precursor alone first goes on depositing at 225 °C in rev-vdW-DF2. Only bare C atoms and chains become graphite, so any other fragments can jam the face, and delay that by over 100 K. MoO3 leaves as fast as its vapour pressure in the model allows at 625 to 650 °C in rev-vdW-DF2; 350 to 375 °C in RPBE. That rate is an upper bound, and the pressure can be several powers of ten off, so any etching, onset or end of growth there is unsure. Up to 400 °C the film is etched as MoO3 in only some functionals (350 to 400 °C in RPBE), so that may be their error. At 350 °C that gas's vapour pressure is about 1e-16 Pa in rev-vdW-DF2, 1e-20 Pa in r²SCAN+rVV10, 1e-17 Pa in optB88-vdW and 1e-5 Pa in RPBE. Near or below the simulated amounts of N* and O*, DFT's layers rebuild the face or react, so their saturation is unsure, and a real face may go on reacting.", "rev-vdW-DF2": 75.0, "r²SCAN+rVV10": 25.0, "RPBE": 0.0}, {"member": "Mo(PhEt)2", "note": "With shared crowding, 0 K. The precursor's own deposition leaves 0 K of rev-vdW-DF2's window if its carbon can also become graphite with no barrier. At 375 °C rev-vdW-DF2 favours solid MoC after Mo(PhEt)2, by 0.31 eV an atom; and MoO2 after O3, by 1.54 eV an atom. The model keeps such atoms on top, for another dose to remove, so a real film may be less pure, or that solid. With O2 or O3 alone, all 12 checked published processes of Co, Cu, Ni and W gave oxides, which can't grow in these cycles, so the growth of metallic Mo is probably false. At 275 °C in rev-vdW-DF2; 275 °C in optB88-vdW the deposit rises in step with the precursor's dose, though the precursor alone deposits almost nothing. That run has only the shared steps, and may crowd the precursor's own O, N or Si differently, so either result may be false. As the precursor lands, a ligand already lets go of much of its hold on the metal, so its binding includes that, and its first barriers aren't those of the whole molecule. Whether a search finds such a form is partly chance, and can make similar precursors' binding differ by over 2 eV. The precursor's carbon has no sink in the model's main runs, so any that stays shuts the face, and limits the growth by assumption. A lack of deposition by the precursor alone, or a window's upper end, is therefore no sign that it's stable. In the other limit, if its carbon can also become graphite with no barrier, which may be too easy, the precursor alone first goes on depositing at 50 °C in rev-vdW-DF2. Only bare C atoms and chains become graphite, so any other fragments can jam the face, and delay that by over 100 K. MoO3 leaves as fast as its vapour pressure in the model allows at 625 to 650 °C in rev-vdW-DF2; 350 °C in RPBE. That rate is an upper bound, and the pressure can be several powers of ten off, so any etching, onset or end of growth there is unsure. Growth counts as self-limited at 375 to 525 °C in rev-vdW-DF2; 375 to 575 °C in r²SCAN+rVV10; 400 to 525 °C in optB88-vdW, though it's unlimited at a lower temperature. Only thresholds tell the two apart, so it may still rise in step with the dose. Up to 400 °C the film is etched as MoO3 in only some functionals (350 °C in RPBE), so that may be their error. At 350 °C that gas's vapour pressure is about 1e-16 Pa in rev-vdW-DF2, 1e-20 Pa in r²SCAN+rVV10, 1e-17 Pa in optB88-vdW and 1e-5 Pa in RPBE. Near or below the simulated amounts of O*, DFT's layers rebuild the face or react, so their saturation is unsure, and a real face may go on reacting.", "optB88-vdW": 25.0, "RPBE": 0.0}, {"member": "MoCp(CO)2(NO)", "note": "With shared crowding, 0 K. The precursor's own deposition leaves 50 K of rev-vdW-DF2's window if its carbon can also become graphite with no barrier. At 375 °C rev-vdW-DF2 favours solid C after MoCp(CO)2(NO), by 0.74 eV an atom; and MoO2 after O3, by 1.54 eV an atom. The model keeps such atoms on top, for another dose to remove, so a real film may be less pure, or that solid. With O2 or O3 alone, all 12 checked published processes of Co, Cu, Ni and W gave oxides, which can't grow in these cycles, so the growth of metallic Mo is probably false. As the precursor lands, a ligand already lets go of much of its hold on the metal, so its binding includes that, and its first barriers aren't those of the whole molecule. Whether a search finds such a form is partly chance, and can make similar precursors' binding differ by over 2 eV. The precursor's carbon has no sink in the model's main runs, so any that stays shuts the face, and limits the growth by assumption. A lack of deposition by the precursor alone, or a window's upper end, is therefore no sign that it's stable. In the other limit, if its carbon can also become graphite with no barrier, which may be too easy, the precursor alone first goes on depositing at 300 °C in rev-vdW-DF2. Only bare C atoms and chains become graphite, so any other fragments can jam the face, and delay that by over 100 K. MoO3 leaves as fast as its vapour pressure in the model allows at 625 to 650 °C in rev-vdW-DF2; 350 to 375 °C in RPBE. That rate is an upper bound, and the pressure can be several powers of ten off, so any etching, onset or end of growth there is unsure. Up to 400 °C the film is etched as MoO3 in only some functionals (375 °C in RPBE), so that may be their error. At 375 °C that gas's vapour pressure is about 1e-15 Pa in rev-vdW-DF2, 1e-18 Pa in r²SCAN+rVV10, 1e-16 Pa in optB88-vdW and 1e-4 Pa in RPBE. Near or below the simulated amounts of O*, DFT's layers rebuild the face or react, so their saturation is unsure, and a real face may go on reacting.", "rev-vdW-DF2": 100.0, "optB88-vdW": 75.0, "RPBE": 25.0}, {"member": "MoH2Cp2", "note": "With shared crowding, 0 K. The precursor's own deposition leaves 0 K of rev-vdW-DF2's window if its carbon can also become graphite with no barrier. At 350 °C rev-vdW-DF2 favours solid C after MoH2Cp2, by 0.59 eV an atom; and MoO2 after O3, by 1.56 eV an atom. The model keeps such atoms on top, for another dose to remove, so a real film may be less pure, or that solid. With O2 or O3 alone, all 12 checked published processes of Co, Cu, Ni and W gave oxides, which can't grow in these cycles, so the growth of metallic Mo is probably false. As the precursor lands, a ligand already lets go of much of its hold on the metal, so its binding includes that, and its first barriers aren't those of the whole molecule. Whether a search finds such a form is partly chance, and can make similar precursors' binding differ by over 2 eV. The precursor's carbon has no sink in the model's main runs, so any that stays shuts the face, and limits the growth by assumption. A lack of deposition by the precursor alone, or a window's upper end, is therefore no sign that it's stable. In the other limit, if its carbon can also become graphite with no barrier, which may be too easy, the precursor alone first goes on depositing at 125 °C in rev-vdW-DF2. Only bare C atoms and chains become graphite, so any other fragments can jam the face, and delay that by over 100 K. MoO3 leaves as fast as its vapour pressure in the model allows at 625 to 650 °C in rev-vdW-DF2; 350 to 375 °C in RPBE. That rate is an upper bound, and the pressure can be several powers of ten off, so any etching, onset or end of growth there is unsure. Up to 400 °C the film is etched as MoO3 in only some functionals (350 to 400 °C in RPBE), so that may be their error. At 350 °C that gas's vapour pressure is about 1e-16 Pa in rev-vdW-DF2, 1e-20 Pa in r²SCAN+rVV10, 1e-17 Pa in optB88-vdW and 1e-5 Pa in RPBE. Near or below the simulated amounts of O*, DFT's layers rebuild the face or react, so their saturation is unsure, and a real face may go on reacting.", "rev-vdW-DF2": 125.0, "r²SCAN+rVV10": 75.0, "optB88-vdW": 100.0, "RPBE": 0.0}, {"member": "MoO2(acac)2", "note": "With O2 or O3 alone, all 12 checked published processes of Co, Cu, Ni and W gave oxides, which can't grow in these cycles, so the growth of metallic Mo is probably false. As the precursor lands, a ligand already lets go of much of its hold on the metal, so its binding includes that, and its first barriers aren't those of the whole molecule. Whether a search finds such a form is partly chance, and can make similar precursors' binding differ by over 2 eV. The precursor's carbon has no sink in the model's main runs, so any that stays shuts the face, and limits the growth by assumption. A lack of deposition by the precursor alone, or a window's upper end, is therefore no sign that it's stable. In the other limit, if its carbon can also become graphite with no barrier, which may be too easy, the precursor alone first goes on depositing at 475 °C in rev-vdW-DF2. Only bare C atoms and chains become graphite, so any other fragments can jam the face, and delay that by over 100 K. MoO2 or MoO3 leaves as fast as its vapour pressure in the model allows at 650 °C in rev-vdW-DF2; 350 to 375 and 625 to 650 °C in RPBE. That rate is an upper bound, and the pressure can be several powers of ten off, so any etching, onset or end of growth there is unsure. Up to 400 °C the film is etched as MoO3 in only some functionals (350 to 400 °C in RPBE), so that may be their error. At 350 °C that gas's vapour pressure is about 1e-16 Pa in rev-vdW-DF2, 1e-20 Pa in r²SCAN+rVV10, 1e-17 Pa in optB88-vdW and 1e-5 Pa in RPBE. Near or below the simulated amounts of O*, DFT's layers rebuild the face or react, so their saturation is unsure, and a real face may go on reacting.", "rev-vdW-DF2": 0.0, "r²SCAN+rVV10": 0.0, "optB88-vdW": 0.0, "RPBE": 0.0}]}]}